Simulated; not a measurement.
{"formula": "(H3O)2HfF6", "space_group": "C2/c", "property": "Bader charges", "method": {"name": "r²SCAN+rVV10, with Bader's analysis of the density", "program": "our DFT code", "known_error": "In our tests on over 100 crystals, our DFT code's and VASP's mean charges of an element differed by 0.01 e in the median, and by about 0.3 e at most, in perchlorates, where our DFT code's match a calculation with all the electrons."}, "notes": ["A Bader charge is not an oxidation state: in a salt it's usually smaller, and in an alloy it also counts how the atoms share the space.", "Our own script averages the atoms' charges, and gives any maximum of the density on a bond between two like atoms of a non-metal or metalloid to those atoms.", "The values leave out spin–orbit coupling.", "The remaining notes are on the crystal's structure and ground state.", "The gap in r²SCAN+rVV10 is typically 20 to 30% too narrow, by our tests."], "values": {"mean_charges_e": {"Hf": 2.92, "O": -1.27, "H": 0.7, "F": -0.76}, "mean_basin_volumes_Å3": {"Hf": 9.1, "O": 17.0, "H": 1.2, "F": 13.9}}, "structure": {"cell": {"a": 6.882, "b": 12.464, "c": 6.616, "beta": 109.41}, "sites": [["Hf", "4e", 0, 0.0497, 0.25], ["O", "8f", 0.0689, 0.323, 0.0014], ["H", "8f", 0.0847, 0.3194, 0.5726], ["H", "8f", 0.1159, 0.2692, 0.121], ["H", "8f", 0.116, 0.3983, 0.0559], ["F", "8f", 0.0072, 0.091, 0.5563], ["F", "8f", 0.1873, 0.1895, 0.3047], ["F", "8f", 0.2028, 0.5008, 0.1411]], "relaxed_in": "r²SCAN+rVV10", "starting_structure": "a guess, made by putting other elements into another crystal's structure, and relaxing or resizing it with learned potentials"}, "ground_state": {"method": "r²SCAN+rVV10", "program": "our DFT code", "energy_above_hull_meV_per_atom": 0, "magnetic_order": "none"}, "run_times": {"this_property": ["Our DFT code, r²SCAN+rVV10 single point with Bader charges (30 atoms, 135 k-points): 20 s on 16 vCPUs (Intel Xeon)."]}}